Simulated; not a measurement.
{"property": "how strain changes a point defect's energies", "host": "zinc-blende InP", "formula": "InP", "defect": "vanadium on a site of In", "symbol": "V_In", "method": "Plane-wave PAW DFT, in a supercell of 256 sites with one k-point away from Γ, Gaussian smearing of 0.01 eV and no symmetry, at 0 K and without vibrations, dispersion or spin–orbit coupling. Each charge starts from its own lowest site, structure and spin, which a search of many sites, rebonded shapes and random moves had found in r²SCAN and HSE06, without strain. HSE06 relaxed the atoms to 0.005 eV/Å without strain, and to 0.01 at each strain of the series. DD-r²SCAN and r²SCAN each moved the atoms again, without strain. Each method has its own lattice and elastic constants, and its cutoff's middle is 390 eV in HSE06, 450 eV in DD-r²SCAN and 450 eV in r²SCAN. DD-r²SCAN is a dielectric-dependent global hybrid on r²SCAN, whose 10.3% of exact exchange is the inverse of r²SCAN's optical permittivity. Each relaxed cell was searched for lower electronic states, with an open shell's net spin held. A strained one starts from the unstrained structure and magnetic order, so another form may come lower under strain. Dipoles come from the stress less the perfect supercell's, averaged over the defect's own symmetry.", "known_error": "Against measurements, and as a share of their mean size, HSE06 missed the volumes of 12 dopants in Si, Ge, GaAs and diamond by 20% on average, the pressure shifts of 16 levels in Si, Ge, GaAs and InP by 19%, and the traceless dipoles of 6 defects in Si and diamond by 26%, with every clear sign right. Most of those levels' shifts are largely the band's own. No other host was checked, and so no oxide or nitride.", "definitions": "Strain and stress are positive in tension. The conventional cell's a lies along x and its b in the plane of x and y, and tensors are listed as xx, yy, zz, yz, xz and xy. The elastic dipole is minus the formation energy's slope in the strain, with the atoms' chemical potentials fixed. The relaxation volume is that energy's slope in the pressure, where 1 Å³ is 6.24 meV/GPa. It's the crystal's change of volume at a fixed number of sites. An atom's listed neighbours are only its nearest, and may leave out bonds that are over about a tenth longer. Under biaxial strain the crystal is a film on the named plane with a free face, and under uniaxial stress a bar along the named direction with free sides, both by linear elasticity.", "notes": [], "host_crystal": {"space_group": "F-43m", "a_b_c_Å": {"HSE06": [5.902, 5.902, 5.902], "DD-r²SCAN": [5.892, 5.892, 5.892], "r²SCAN": [5.907, 5.907, 5.907]}, "volume_per_atom_Å3": {"HSE06": 25.7, "DD-r²SCAN": 25.57, "r²SCAN": 25.76}, "bulk_modulus_GPa": {"HSE06": 69, "DD-r²SCAN": 71, "r²SCAN": 68}, "elastic_constants_in_HSE06_GPa": {"C11": 100, "C12": 54, "C44": 47}, "band_gap_eV": {"HSE06": 1.36, "DD-r²SCAN": 1.53, "r²SCAN": 1.03}, "gap_under_pressure_meV_per_GPa": {"HSE06": 88.5, "DD-r²SCAN": 87.7, "r²SCAN": 85.5}}, "states": [{"charge": 0, "net_spin_μB": 2, "structure_in_HSE06": {"point_group_within_0.04_Å": "-43m", "in_words": "One V has 4 P at 2.42 Å, and lies on a site of In, which in the perfect crystal has 4 neighbours at a mean 2.56 Å. The largest moments, in μB, are 1.98 on V.", "nearest_atoms_Å": ["V 0.00 0.00 0.00", "P -1.40 -1.40 -1.40", "P 1.40 1.40 -1.40", "P 1.40 -1.40 1.40", "P -1.40 1.40 1.40"]}, "Bader_charges_and_volumes_in_HSE06": "V +1.37 e and 13.3 Å³; the perfect host's In +0.99 e and 21.4 Å³; the perfect host's P -0.99 e and 30.0 Å³", "elastic_dipole_eV": {"HSE06": [-4.2, -4.2, -4.2, 0.0, 0.0, 0.0], "DD-r²SCAN": [-4.3, -4.3, -4.3, 0.0, 0.0, 0.0], "r²SCAN": [-4.6, -4.6, -4.6, 0.0, 0.0, 0.0]}, "relaxation_volume_Å3": {"HSE06": -9.8, "DD-r²SCAN": -9.8, "r²SCAN": -10.7}, "slopes_of_the_formation_energy": {"meV_per_%_of_biaxial_strain": {"(0 0 1)": {"HSE06": 39, "DD-r²SCAN": 39, "r²SCAN": 41}}, "meV_per_%_of_strain_under_uniaxial_stress": {"[1 1 0]": {"HSE06": 19, "DD-r²SCAN": 19, "r²SCAN": 21}}}}], "agreement_of_the_methods": "Each of the defect's volumes and slopes has 3 methods. Of the 3 that aren't close to zero, they agree on every sign, and their range is a median 5% of the largest size.", "series_in_HSE06": {"hydrostatic_pressure": {"volume_change_%": [-1.5, 0.0, 1.5], "pressure_GPa": [1.08, 0.0, -1.0], "band_gap_eV": [1.456, 1.364, 1.272], "charge_0": {"change_in_formation_energy_meV": [-65, 0, 62], "mean_distance_from_V_to_its_4_nearest_P_Å": [2.411, 2.423, 2.436]}}, "biaxial_strain_on_(0 0 1)": {"strain_%": [-2.0, -1.0, 0.0, 1.0, 2.0], "stress_GPa": [-2.05, -0.99, 0.0, 0.94, 1.82], "volume_change_per_unit_strain": 0.93, "band_gap_eV": [1.398, 1.384, 1.364, 1.24, 1.119], "charge_0": {"change_in_formation_energy_meV": [-88, -42, 0, 38, 72], "mean_distance_from_V_to_its_4_nearest_P_Å": [2.408, 2.415, 2.423, 2.432, 2.44]}}, "uniaxial_stress_along_[1 1 0]": {"strain_%": [-1.0, 0.0, 1.0], "stress_GPa": [-0.97, 0.0, 0.94], "volume_change_per_unit_strain": 0.46, "band_gap_eV": [1.339, 1.364, 1.302], "charge_0": {"change_in_formation_energy_meV": [-21, 0, 18], "mean_distance_from_V_to_its_4_nearest_P_Å": [2.419, 2.423, 2.427]}}}, "run_times": ["HSE06 relaxation and search for lower states of the perfect supercell, in the DFT code (256 atoms): 72 s on one H200.", "HSE06 relaxation and search for lower states, in the DFT code (256 atoms): 80 s on one H100.", "HSE06 relaxations and searches for lower states under strain of the perfect supercell, in the DFT code, 3 runs (256 atoms): 112 to 225 s each on one H200.", "HSE06 relaxations and searches for lower states under strain, in the DFT code (256 atoms): 536 s on one H100.", "DD-r²SCAN relaxation and search for lower states of the perfect supercell, in the DFT code (256 atoms): 83 s on one H200.", "DD-r²SCAN relaxation and search for lower states, in the DFT code (256 atoms): 104 s on one H100.", "r²SCAN relaxation and search for lower states of the perfect supercell, in the DFT code (256 atoms): 167 s on 32 vCPUs (AMD EPYC).", "r²SCAN relaxation and search for lower states, in the DFT code (256 atoms): 549 s on 32 vCPUs (AMD EPYC 9755)."]}